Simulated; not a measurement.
{"material": "P6₃mc ZnO(10-10) on Pnma Zr₃N₄(100)", "family": "junctions of semiconductors and insulators", "design": {"substrate": "Zr3N4", "film": "ZnO", "fit": 1}, "method": "One abrupt interface between two stoichiometric slabs in vacuum, at 0 K, with the film strained to the substrate. Indices are on the axes of each space group's standard setting. Each crystal was relaxed beforehand in r²SCAN+rVV10 in VASP. The learned potential PET-MAD ranked its faces and endings, and with D3 chose the arrangement, and but for magnetic metals and some other magnets set the film's thinning and inner displacements and each slab's far face, which DFT holds as they are. r²SCAN+rVV10 in our DFT code (PAW, 480 eV, dipole correction) relaxed up to 6 Å on each side of the interface, and the same atoms of each slab alone, for up to three pairs of endings. The values are those of the pair with the highest work of separation less the cost of its two cuts, which is the potential's less what the bare slabs gain in DFT. Band edges are those of the unstrained bulk crystals in HSE06, plus any spin–orbit shift from r²SCAN in VASP, lined up by the atoms' potentials in each slab's middle, and followed to the interface along any field there.", "check_against_measurements": {"summary": "The valence offsets were compared with published measurements on 103 pairs, whatever face was measured, and the conduction offsets on 40, many of them derived from measured gaps. They were 0.91 and 0.93 eV off (root mean square). Half of the valence offsets were within 0.38 eV, but 19 missed by over 1 eV, and the worst by 3.9 eV. Sorted afterwards, those with a face that is said to be made neutral by a partly filled plane, or with a warning of a field, did no better than predicting no change, and those with a gap of over 6 eV were about 1.2 eV off. The work and the dipole are unchecked. About a fifth of the library was added after this comparison: most of its magnets, ordered alloys and semimetals, every crystal of over 24 atoms, and those with Pr, Nd or a noble gas.", "properties": {"valence offset": {"bar": "missed, with a mean error in a change of 0.92 eV, against a bar of 0.35 and 1.76 for predicting no change", "least_change_taken_as_resolved": "0.95 eV"}, "conduction offset": {"bar": "missed, with a mean error in a change of 0.70 eV, against a bar of 0.35 and 1.42 for predicting no change", "least_change_taken_as_resolved": "0.95 eV"}}}, "warnings": ["Only those faces of Zr₃N₄ that have small cells were tried, so it may have one of lower energy.", "Nothing tests how far the two crystals would react in time, or whether this interface could be grown. Other faces, endings or oxygen contents can give very different values."], "caution": "Some of these results are doubtful; see the notes after them.", "substrate": {"formula": "Zr3N4", "space_group": "Pnma", "lattice_lengths_A": [9.764, 3.279, 10.813], "face": "(100)", "cells_in_the_ending": 1, "outer_planes_before_relaxing": "N, Zr at 0.7 Å, ZrN at 1.1 Å, N at 1.5 Å (the cut goes through a plane of N₂, and leaves it partly filled, with N)", "on_the_relaxed_bare_face": "each element's outermost atom lies at a depth of 0.0 Å for N and 0.3 Å for Zr", "hse06_gap_eV": 1.95, "r2scan_rvv10_gap_without_spin_orbit_coupling_eV": 1.4, "spin_orbit_coupling_included": true, "bare_ionisation_energy_eV": 5.43, "bare_electron_affinity_eV": 3.47}, "film": {"formula": "ZnO", "space_group": "P6_3mc", "lattice_lengths_A": [3.232, 3.232, 5.202], "face": "(10-10)", "cells_in_the_ending": 1, "outer_planes_before_relaxing": "ZnO, ZnO at 0.9 Å, ZnO at 2.8 Å", "on_the_relaxed_bare_face": "each element's outermost atom lies at a depth of 0.0 Å for O and 0.3 Å for Zn", "note": "The lattice lengths are the unstrained crystal's, and the bare levels the strained film's.", "hse06_gap_eV": 2.52, "r2scan_rvv10_gap_without_spin_orbit_coupling_eV": 1.19, "spin_orbit_coupling_included": true, "bare_ionisation_energy_eV": 7.04, "bare_electron_affinity_eV": 4.52}, "fit": "2 cells of ZnO(10-10) on 1 of Zr₃N₄(100), with [1-210] along [010], in 35.5 Å² and 134 atoms; the film is strained by +3.9% and +1.5% in the plane and −2.7% along its normal", "values": {"valence_offset_eV": -1.32, "conduction_offset_eV": -0.75, "work_of_separation_J_per_m2": 2.06, "shortest_distance_across_A": 1.95, "interface_dipole_eV": 0.3, "alignment": "staggered (type II), with the lower conduction edge in ZnO and the higher valence edge in Zr₃N₄"}, "standard_errors": {}, "definitions": {"valence_offset_eV": "The film's valence edge less the substrate's.", "conduction_offset_eV": "The film's conduction edge less the substrate's.", "work_of_separation_J_per_m2": "The energy to part the interface into two relaxed slabs, with the film still strained.", "shortest_distance_across_A": "The shortest distance between an atom of the substrate and one of the film.", "interface_dipole_eV": "How far joining raises the film's levels against the substrate's, from where a common vacuum level puts them."}, "search": ["the learned potential PET-MAD, with D3's dispersion, relaxed 48 placings of 3 pairs of endings, and has a work of separation of 2.15 J/m² for this one", "Zr₃N₄ ends, before relaxing and in one cell of its face, in N, Zr at 0.7 Å, ZrN at 1.1 Å, N at 1.5 Å (the cut goes through a plane of N₂, and leaves it partly filled, with N)", "ZnO ends, before relaxing and in one cell of its face, in ZnO, ZnO at 0.9 Å, ZnO at 2.8 Å"], "other_endings": ["in the same DFT with Zr₃N₄ ending in ZrN, N at 0.9 Å, ZrN at 1.3 Å, Zr at 1.6 Å (the cut goes through a plane of ZrN₂, and leaves it partly filled, with ZrN), which ranks 0.60 J/m² behind: valence offset −1.40 eV, conduction offset −0.83 eV, dipole +0.39 eV and work of separation 1.38 J/m², with a bare ionisation energy of 5.26 eV for Zr₃N₄ and Zn–N nearest across (its joined cell's furthest atom, of Zn, moved 0.39 Å)", "in the same DFT with Zr₃N₄ ending in ZrN, N at 1.2 Å, ZrN at 1.6 Å, Zr at 1.9 Å (the cut goes through a plane of ZrN₂, and leaves it partly filled, with ZrN), which ranks 0.84 J/m² behind: valence offset −0.31 eV, conduction offset +0.25 eV, dipole +0.95 eV and work of separation 1.11 J/m², with a bare ionisation energy of 5.78 eV for Zr₃N₄ and O–Zr nearest across (its joined cell's furthest atom, of N, moved 1.17 Å)"], "bonding": "shortest distance across 1.95 Å (Zn–N, the film's atom first); contacts within 1.17 times their covalent radii and 0.7 Å of both atoms' shortest: Zn–N 5.6 per nm² at 1.95–2.11 Å, O–Zr 5.6 per nm² at 2.10–2.15 Å", "structure": {"cell_A": [[3.279, 0.0, 0.0], [0.0, 10.813, 0.0], [0.0, 0.0, 60.48]], "symbols": "N Zr N Zr N Zr N N Zr N Zr N Zr N N Zr N Zr N Zr N N Zr N Zr N Zr N N Zr N Zr N Zr N N Zr N Zr N Zr N N Zr N Zr N Zr N N Zr N Zr N Zr N N Zr N Zr N Zr N N Zr N Zr N Zr N Zn O Zn O Zn O Zn O Zn O Zn O Zn O Zn O Zn O Zn O Zn O Zn O Zn O Zn O Zn O Zn O Zn O Zn O Zn O Zn O Zn O Zn O Zn O Zn O Zn O Zn O Zn O Zn O Zn O Zn O Zn O Zn O", "substrate_atoms": 70, "positions_from_the_learned_potential_A": [[2.46, 2.87, 7.86], [0.81, 4.01, 8.15], [2.46, 0.19, 8.28], [0.82, 9.99, 8.86], [2.46, 5.67, 8.79], [0.82, 6.86, 9.59], [2.46, 8.45, 9.63], [0.82, 3.2, 10.05], [2.46, 1.74, 9.7], [0.82, 0.17, 10.73], [2.46, 4.37, 11.25], [0.82, 5.77, 11.26], [2.46, 9.45, 11.62], [2.46, 2.43, 12.19], [0.82, 8.4, 12.34], [0.82, 1.35, 12.91], [2.46, 5.1, 13.24], [0.82, 6.42, 13.28], [2.46, 10.62, 13.64], [0.82, 9.22, 14.5], [2.46, 7.73, 14.55], [0.82, 2.32, 14.81], [2.46, 3.81, 14.86], [0.82, 5.21, 15.72], [2.46, 1.01, 16.07], [0.82, 10.51, 16.11], [2.46, 6.75, 16.45], [2.46, 2.96, 17.07], [0.82, 7.85, 17.17], [0.82, 4.06, 17.79], [2.46, 0.3, 18.12], [0.82, 9.8, 18.17], [2.46, 5.6, 18.52], [0.82, 7.0, 19.38], [2.46, 8.49, 19.43], [0.82, 3.09, 19.69], [2.46, 1.6, 19.74], [0.82, 0.2, 20.6], [2.46, 4.4, 20.96], [0.82, 5.71, 21.0], [2.46, 9.47, 21.33], [2.46, 2.44, 21.95], [0.82, 8.37, 22.05], [0.82, 1.35, 22.68], [2.46, 5.1, 23.01], [0.82, 6.42, 23.05], [2.46, 10.62, 23.4], [0.82, 9.22, 24.26], [2.46, 7.73, 24.31], [0.82, 2.32, 24.57], [2.46, 3.81, 24.62], [0.82, 5.21, 25.48], [2.46, 1.01, 25.84], [0.82, 10.51, 25.88], [2.47, 6.77, 26.25], [2.46, 2.99, 26.84], [0.83, 7.85, 26.94], [0.81, 4.1, 27.57], [2.46, 0.37, 27.81], [0.82, 9.82, 27.92], [2.47, 5.6, 28.4], [0.85, 7.14, 29.3], [2.49, 8.59, 29.06], [0.8, 3.11, 29.56], [2.45, 1.51, 29.43], [0.8, 0.23, 30.11], [2.46, 4.51, 30.51], [0.83, 5.71, 30.88], [2.56, 9.54, 31.02], [0.88, 8.32, 31.38], [2.03, 4.91, 52.35], [2.03, 1.34, 52.62], [0.4, 2.03, 51.93], [0.39, 4.03, 51.84], [0.39, 4.75, 49.93], [0.4, 1.32, 49.97], [2.03, 2.01, 49.14], [2.03, 4.02, 49.12], [2.03, 4.73, 47.28], [2.04, 1.33, 47.27], [0.39, 2.02, 46.4], [0.4, 4.03, 46.41], [0.39, 4.73, 44.55], [0.4, 1.33, 44.54], [2.03, 2.02, 43.67], [2.03, 4.03, 43.68], [2.03, 4.73, 41.83], [2.04, 1.33, 41.82], [0.39, 2.02, 40.95], [0.4, 4.03, 40.96], [0.39, 4.73, 39.11], [0.4, 1.33, 39.1], [2.03, 2.02, 38.23], [2.03, 4.03, 38.24], [2.06, 4.81, 36.4], [2.1, 1.27, 36.42], [0.45, 2.12, 35.74], [0.42, 4.09, 35.51], [0.43, 4.48, 33.58], [0.57, 1.64, 33.88], [2.21, 1.84, 32.95], [2.16, 3.78, 32.52], [2.03, 10.32, 52.35], [2.03, 6.74, 52.62], [0.4, 7.44, 51.93], [0.39, 9.44, 51.84], [0.39, 10.16, 49.93], [0.4, 6.73, 49.97], [2.03, 7.42, 49.14], [2.03, 9.42, 49.12], [2.03, 10.13, 47.28], [2.04, 6.73, 47.27], [0.39, 7.43, 46.4], [0.4, 9.44, 46.41], [0.39, 10.13, 44.55], [0.4, 6.73, 44.54], [2.03, 7.43, 43.67], [2.03, 9.44, 43.68], [2.03, 10.13, 41.83], [2.04, 6.73, 41.82], [0.39, 7.43, 40.95], [0.4, 9.44, 40.96], [0.39, 10.13, 39.11], [0.4, 6.73, 39.1], [2.03, 7.43, 38.23], [2.03, 9.44, 38.24], [2.08, 10.08, 36.4], [1.91, 6.78, 36.34], [0.27, 7.36, 35.37], [0.44, 9.38, 35.47], [0.62, 10.4, 33.85], [3.17, 6.45, 33.62], [1.54, 6.89, 32.52], [2.25, 10.57, 32.82]], "relaxed_positions_A": [[2.46, 2.87, 7.86], [0.81, 4.01, 8.15], [2.46, 0.19, 8.28], [0.82, 9.99, 8.86], [2.46, 5.67, 8.79], [0.82, 6.86, 9.59], [2.46, 8.45, 9.63], [0.82, 3.2, 10.05], [2.46, 1.74, 9.7], [0.82, 0.17, 10.73], [2.46, 4.37, 11.25], [0.82, 5.77, 11.26], [2.46, 9.45, 11.62], [2.46, 2.43, 12.19], [0.82, 8.4, 12.34], [0.82, 1.35, 12.91], [2.46, 5.1, 13.24], [0.82, 6.42, 13.28], [2.46, 10.62, 13.64], [0.82, 9.22, 14.5], [2.46, 7.73, 14.55], [0.82, 2.32, 14.81], [2.46, 3.81, 14.86], [0.82, 5.21, 15.72], [2.46, 1.01, 16.07], [0.82, 10.51, 16.11], [2.46, 6.75, 16.45], [2.46, 2.96, 17.07], [0.82, 7.85, 17.17], [0.82, 4.06, 17.79], [2.46, 0.3, 18.12], [0.82, 9.8, 18.17], [2.46, 5.6, 18.52], [0.82, 7.0, 19.38], [2.46, 8.49, 19.43], [0.82, 3.09, 19.69], [2.46, 1.6, 19.74], [0.82, 0.2, 20.6], [2.46, 4.4, 20.96], [0.82, 5.71, 21.0], [2.46, 9.47, 21.33], [2.46, 2.44, 21.95], [0.82, 8.37, 22.05], [0.82, 1.35, 22.68], [2.46, 5.1, 23.01], [0.82, 6.42, 23.05], [2.46, 10.62, 23.4], [0.82, 9.22, 24.26], [2.46, 7.73, 24.31], [0.82, 2.32, 24.57], [2.46, 3.81, 24.62], [0.82, 5.21, 25.48], [2.46, 1.01, 25.84], [0.82, 10.51, 25.88], [2.47, 6.78, 26.24], [2.46, 2.97, 26.89], [0.83, 7.85, 26.91], [0.81, 4.08, 27.6], [2.46, 0.32, 27.8], [0.82, 9.78, 27.9], [2.47, 5.58, 28.43], [0.86, 7.12, 29.33], [2.49, 8.55, 29.07], [0.8, 3.11, 29.58], [2.44, 1.49, 29.39], [0.8, 0.24, 30.11], [2.47, 4.48, 30.54], [0.83, 5.68, 30.91], [2.56, 9.53, 31.0], [0.89, 8.33, 31.38], [2.04, 4.93, 52.36], [2.04, 1.35, 52.64], [0.4, 2.05, 51.94], [0.4, 4.05, 51.85], [0.39, 4.77, 49.94], [0.4, 1.34, 49.99], [2.04, 2.03, 49.15], [2.04, 4.03, 49.14], [2.04, 4.74, 47.29], [2.04, 1.34, 47.28], [0.4, 2.04, 46.41], [0.4, 4.05, 46.42], [0.4, 4.74, 44.57], [0.4, 1.34, 44.56], [2.04, 2.04, 43.69], [2.04, 4.05, 43.7], [2.04, 4.74, 41.84], [2.04, 1.34, 41.83], [0.4, 2.04, 40.96], [0.4, 4.05, 40.98], [0.4, 4.74, 39.12], [0.4, 1.34, 39.11], [2.04, 2.04, 38.24], [2.04, 4.05, 38.25], [2.06, 4.82, 36.4], [2.09, 1.27, 36.45], [0.45, 2.12, 35.75], [0.42, 4.09, 35.54], [0.44, 4.47, 33.59], [0.57, 1.62, 33.91], [2.2, 1.81, 32.96], [2.17, 3.74, 32.54], [2.04, 10.34, 52.36], [2.04, 6.76, 52.64], [0.4, 7.46, 51.94], [0.4, 9.46, 51.85], [0.39, 10.17, 49.94], [0.4, 6.75, 49.99], [2.04, 7.44, 49.15], [2.04, 9.44, 49.14], [2.04, 10.15, 47.29], [2.04, 6.75, 47.28], [0.4, 7.45, 46.41], [0.4, 9.45, 46.42], [0.4, 10.15, 44.57], [0.4, 6.75, 44.56], [2.04, 7.45, 43.69], [2.04, 9.45, 43.7], [2.04, 10.15, 41.84], [2.04, 6.75, 41.83], [0.4, 7.45, 40.96], [0.4, 9.45, 40.98], [0.4, 10.15, 39.12], [0.4, 6.75, 39.11], [2.04, 7.45, 38.24], [2.04, 9.45, 38.25], [2.08, 10.08, 36.4], [1.91, 6.79, 36.37], [0.27, 7.35, 35.36], [0.43, 9.38, 35.48], [0.62, 10.39, 33.84], [3.17, 6.43, 33.64], [1.53, 6.88, 32.51], [2.25, 10.55, 32.82]], "largest_force_eV_per_A": 0.018}, "notes_on_the_results": {"warnings": ["The slab of Zr₃N₄ carries a field, by which its levels are put 0.21 eV higher at the interface than in its middle. The values are less sure for that.", "Alone, the slab of Zr₃N₄ has states deep in its gap, as a face that isn't fully reconstructed does. Its bare levels, the dipole and the work may therefore be far from a real surface's, and so may the line-up where the crystals hardly bond."]}, "run_times": ["structure search with the learned potential PET-MAD and D3 (134 atoms): 245 s on 16 vCPUs (AMD EPYC).", "r²SCAN+rVV10 potentials and edges of a bulk crystal in our DFT code, 2 runs (4 to 28 atoms): 4 to 6 s each on 16 vCPUs (AMD EPYC).", "HSE06 band edges of a bulk crystal in our DFT code (28 atoms): 8 s on 60 vCPUs (Intel Xeon).", "HSE06 band edges of a bulk crystal in our DFT code (4 atoms): 13 s on 16 vCPUs (Intel Xeon).", "r²SCAN+rVV10 relaxation of a slab in our DFT code, 7 runs (64 to 134 atoms): 42 to 930 s each on 16 vCPUs (AMD EPYC, Intel Xeon).", "r²SCAN+rVV10 single point of a slab in our DFT code, 7 runs (64 to 134 atoms): 39 to 291 s each on 16 vCPUs (Intel Xeon)."]}